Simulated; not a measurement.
{"formula": "La6MgGe2Se14", "space_group": "P3", "property": "infrared spectrum", "method": {"name": "r²SCAN+rVV10, from the harmonic vibrations at Γ and the Born charges, with the response to a field in r²SCAN", "program": "dft", "known_error": "In our tests of r²SCAN on 200 measured infrared and Raman lines of 41 crystals, half of the frequencies were within 1.6% and nine in ten within 7%, soft ones worst, but no intensity was compared with a measurement."}, "notes": ["By symmetry, the optical modes are 22A + 22E, seen in both Raman and infrared spectra.", "Only a few kinds of bond are examined in naming a mode's motion, so it may also stretch others.", "The lines are at their harmonic, transverse frequencies. Stability away from Γ wasn't calculated. Intensities are areas, averaged over directions and for a mole of the formula as it's written. A relative one has the largest as 100. Brackets give the direction of the field that is absorbed. Only the main shares of the kinetic energy are given.", "The remaining notes are on the crystal's structure and ground state.", "The gap in r²SCAN+rVV10 is typically 20 to 30% too narrow, by our tests."], "structure": {"cell": {"a": 10.759, "c": 6.089}, "sites": [["La", "3d", 0.1294, 0.3574, 0], ["La", "3d", 0.3571, 0.2267, 0.4944], ["Mg", "1a", 0, 0, 0.7634], ["Ge", "1b", "1/3", "2/3", 0.4156], ["Ge", "1c", "2/3", "1/3", 0.9076], ["Se", "1b", "1/3", "2/3", 0.7956], ["Se", "1c", "2/3", "1/3", 0.2884], ["Se", "3d", 0.0915, 0.2482, 0.524], ["Se", "3d", 0.1016, 0.5823, 0.2638], ["Se", "3d", 0.2481, 0.159, 0.0045], ["Se", "3d", 0.5199, 0.1012, 0.758]], "relaxed_in": "r²SCAN+rVV10", "starting_structure": "a guess, made by putting other elements into another crystal's structure, and relaxing or resizing it with learned potentials"}, "values": {"infrared_active_lines": 44, "strongest_line_cm-1": 167, "its_intensity_km_per_mol": 1398, "total_intensity_km_per_mol": 6559, "highest_polar_longitudinal_frequency_cm-1": 310, "lines": [{"frequency_cm-1": 44, "symmetry": "A (∥ c)", "relative_intensity": 2, "raman_active": true, "kinetic_energy": "La 65%, Se 35%"}, {"frequency_cm-1": 59, "symmetry": "E (⊥ c)", "relative_intensity": 0, "raman_active": true, "kinetic_energy": "Se 54%, La 36%"}, {"frequency_cm-1": 67, "symmetry": "E (⊥ c)", "relative_intensity": 0, "raman_active": true, "kinetic_energy": "La 66%, Se 30%"}, {"frequency_cm-1": 70, "symmetry": "A (∥ c)", "relative_intensity": 0, "raman_active": true, "kinetic_energy": "Se 45%, La 39%, Ge 16%"}, {"frequency_cm-1": 75, "symmetry": "E (⊥ c)", "relative_intensity": 0, "raman_active": true, "kinetic_energy": "La 70%, Se 26%"}, {"frequency_cm-1": 77, "symmetry": "A (∥ c)", "relative_intensity": 2, "raman_active": true, "kinetic_energy": "Se 56%, La 36%"}, {"frequency_cm-1": 80, "symmetry": "A (∥ c)", "relative_intensity": 2, "raman_active": true, "kinetic_energy": "Se 58%, La 36%"}, {"frequency_cm-1": 83, "symmetry": "E (⊥ c)", "relative_intensity": 2, "raman_active": true, "kinetic_energy": "Se 64%, Ge 18%, La 17%"}, {"frequency_cm-1": 88, "symmetry": "E (⊥ c)", "relative_intensity": 0, "raman_active": true, "kinetic_energy": "Se 50%, La 28%, Ge 22%"}, {"frequency_cm-1": 90, "symmetry": "E (⊥ c)", "relative_intensity": 4, "raman_active": true, "kinetic_energy": "Se 58%, La 38%"}, {"frequency_cm-1": 94, "symmetry": "E (⊥ c)", "relative_intensity": 0, "raman_active": true, "kinetic_energy": "Se 54%, La 44%"}, {"frequency_cm-1": 99, "symmetry": "E (⊥ c)", "relative_intensity": 11, "raman_active": true, "kinetic_energy": "Se 69%, La 27%"}, {"frequency_cm-1": 105, "symmetry": "E (⊥ c)", "relative_intensity": 9, "raman_active": true, "kinetic_energy": "Se 85%"}, {"frequency_cm-1": 105, "symmetry": "A (∥ c)", "relative_intensity": 16, "raman_active": true, "kinetic_energy": "La 61%, Se 32%"}, {"frequency_cm-1": 106, "symmetry": "A (∥ c)", "relative_intensity": 10, "raman_active": true, "kinetic_energy": "Se 75%, La 20%"}, {"frequency_cm-1": 113, "symmetry": "A (∥ c)", "relative_intensity": 34, "raman_active": true, "kinetic_energy": "La 53%, Se 42%"}, {"frequency_cm-1": 117, "symmetry": "E (⊥ c)", "relative_intensity": 28, "raman_active": true, "kinetic_energy": "Se 68%, La 30%"}, {"frequency_cm-1": 120, "symmetry": "A (∥ c)", "relative_intensity": 0, "raman_active": true, "kinetic_energy": "Se 75%, La 19%"}, {"frequency_cm-1": 122, "symmetry": "E (⊥ c)", "relative_intensity": 2, "raman_active": true, "kinetic_energy": "Se 68%, La 32%"}, {"frequency_cm-1": 123, "symmetry": "E (⊥ c)", "relative_intensity": 1, "raman_active": true, "kinetic_energy": "Se 73%, La 22%"}, {"frequency_cm-1": 127, "symmetry": "A (∥ c)", "relative_intensity": 1, "raman_active": true, "kinetic_energy": "Se 79%, La 18%"}, {"frequency_cm-1": 129, "symmetry": "A (∥ c)", "relative_intensity": 7, "raman_active": true, "kinetic_energy": "Se 46%, La 45%"}, {"frequency_cm-1": 133, "symmetry": "E (⊥ c)", "relative_intensity": 13, "raman_active": true, "kinetic_energy": "Se 76%, La 23%"}, {"frequency_cm-1": 134, "symmetry": "A (∥ c)", "relative_intensity": 0, "raman_active": true, "kinetic_energy": "Se 81%, La 16%", "motion": "turns GeSe₄ groups"}, {"frequency_cm-1": 137, "symmetry": "E (⊥ c)", "relative_intensity": 2, "raman_active": true, "kinetic_energy": "Se 79%, La 20%"}, {"frequency_cm-1": 141, "symmetry": "E (⊥ c)", "relative_intensity": 3, "raman_active": true, "kinetic_energy": "Se 65%, La 34%"}, {"frequency_cm-1": 145, "symmetry": "A (∥ c)", "relative_intensity": 3, "raman_active": true, "kinetic_energy": "La 45%, Se 45%"}, {"frequency_cm-1": 156, "symmetry": "A (∥ c)", "relative_intensity": 1, "raman_active": true, "kinetic_energy": "Se 85%"}, {"frequency_cm-1": 157, "symmetry": "A (∥ c)", "relative_intensity": 0, "raman_active": true, "kinetic_energy": "Se 76%, La 23%"}, {"frequency_cm-1": 160, "symmetry": "A (∥ c)", "relative_intensity": 3, "raman_active": true, "kinetic_energy": "Se 82%"}, {"frequency_cm-1": 165, "symmetry": "E (⊥ c)", "relative_intensity": 29, "raman_active": true, "kinetic_energy": "Se 87%"}, {"frequency_cm-1": 167, "symmetry": "E (⊥ c)", "relative_intensity": 100, "raman_active": true, "kinetic_energy": "Se 78%, La 19%"}, {"frequency_cm-1": 172, "symmetry": "A (∥ c)", "relative_intensity": 19, "raman_active": true, "kinetic_energy": "Se 60%, La 34%"}, {"frequency_cm-1": 176, "symmetry": "A (∥ c)", "relative_intensity": 3, "raman_active": true, "kinetic_energy": "Se 76%"}, {"frequency_cm-1": 179, "symmetry": "E (⊥ c)", "relative_intensity": 33, "raman_active": true, "kinetic_energy": "Se 87%"}, {"frequency_cm-1": 184, "symmetry": "E (⊥ c)", "relative_intensity": 5, "raman_active": true, "kinetic_energy": "Se 85%"}, {"frequency_cm-1": 192, "symmetry": "A (∥ c)", "relative_intensity": 13, "raman_active": true, "kinetic_energy": "Mg 60%, Se 28%", "motion": "stretches Mg–Se"}, {"frequency_cm-1": 207, "symmetry": "A (∥ c)", "relative_intensity": 3, "raman_active": true, "kinetic_energy": "Se 94%", "motion": "stretches Ge–Se symmetrically"}, {"frequency_cm-1": 207, "symmetry": "A (∥ c)", "relative_intensity": 0, "raman_active": true, "kinetic_energy": "Se 94%", "motion": "stretches Ge–Se symmetrically"}, {"frequency_cm-1": 247, "symmetry": "E (⊥ c)", "relative_intensity": 37, "raman_active": true, "kinetic_energy": "Mg 84%", "motion": "stretches Mg–Se"}, {"frequency_cm-1": 264, "symmetry": "E (⊥ c)", "relative_intensity": 42, "raman_active": true, "kinetic_energy": "Ge 56%, Se 41%", "motion": "stretches Ge–Se antisymmetrically"}, {"frequency_cm-1": 274, "symmetry": "E (⊥ c)", "relative_intensity": 0, "raman_active": true, "kinetic_energy": "Ge 57%, Se 41%", "motion": "stretches Ge–Se antisymmetrically"}, {"frequency_cm-1": 301, "symmetry": "A (∥ c)", "relative_intensity": 24, "raman_active": true, "kinetic_energy": "Ge 58%, Se 42%", "motion": "stretches Ge–Se antisymmetrically"}, {"frequency_cm-1": 305, "symmetry": "A (∥ c)", "relative_intensity": 3, "raman_active": true, "kinetic_energy": "Ge 60%, Se 40%", "motion": "stretches Ge–Se antisymmetrically"}]}, "ground_state": {"method": "r²SCAN+rVV10", "program": "dft", "energy_above_hull_meV_per_atom": 0, "magnetic_order": "none"}, "notes_on_the_results": {"notes": ["The Born charges, as means over directions and each element's atoms, are 4.24 for La, 2.12 for Mg, 2.73 for Ge and −2.36 for Se. A line's dipole needn't follow from the mean Born charges, since their principal values run from −3.43 to −1.53 for Se."]}, "run_times": {"this_property": ["r²SCAN+rVV10 finite-difference Γ-point phonons with their ground state (23 atoms, 36 k-points): 11 min on 16 vCPUs (Intel Xeon).", "r²SCAN DFPT permittivity and Born charges with their ground state (23 atoms, 36 k-points, further k-points of its own for the field's response): 65 s on 16 vCPUs (Intel Xeon).", "Together these used 3.1 vCPU-hours."]}}